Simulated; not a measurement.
{"series": "On oxides, a metal atom takes 2 Cl and then 2 py", "what_changes": "the surface", "about": "These values are gathered from the members' own records, and the series may have further members that aren't given here. A pair of members is compared in the methods that have both. The methods disagree on it if two put it in opposite orders, each by more than any stated margin, and it's otherwise too close to tell if one is within that margin. Signs are counted likewise. A percentage is null where the mean size is within the margin. Agreement between methods doesn't show that they're right.", "quantities": [{"quantity": "the energy to take up the last ligand, in eV", "methods_and_checks": ["A model of a step in thermal atomic layer etching. Materials and reagents are varied systematically, so this pair needn't be a known or workable etch. Each value is the energy of its equation's right side less the left, so a large positive one is a very unfavourable step. What isn't in square brackets is a gas. Each gas is the one written molecule, though some would condense or form dimers, as those of Al and Ga do strongly. Plane-wave PAW DFT, with no zero-point terms. Learned potentials proposed the structures, r²SCAN+rVV10 converged them, and any other method is a single point on those. RPBE has no dispersion term, so can put a state that dispersion binds, as it does a large adsorbed molecule, far too high. This sort of step hasn't been checked against measurements on surfaces. With two or more ligands on the atom, one search alone can miss a far lower form. "], "members": [{"member": "bare CaO(100)", "note": "[Ca with 2 Cl and 1 py, 2 H] + pyridine → [Ca with 2 Cl and 2 py, 2 H]. With 2 Cl and 2 py, the Ca atom has moved 3.2 Å from its site, and is already partly removed. py is pyridine. By a learned potential, the surface with 2 Cl and 2 py on its Ca atom and 2 H on its O atoms is metastable by about 1.0 eV. Its own record lists a doubt.", "r²SCAN+rVV10": -0.08, "HSE06-D3(BJ)": -0.15, "rev-vdW-DF2": -0.07, "RPBE": 0.58, "ωB97M-V": -0.13}, {"member": "bare CoO(100)", "note": "[Co with 2 Cl and 1 py, 2 H] + pyridine → [Co with 2 Cl and 2 py, 2 H]. With 2 Cl and 1 py, the Co atom has moved 3.3 Å from its site, and is already partly removed. With 2 Cl and 2 py, the Co atom has moved 3.2 Å from its site, and is already partly removed. py is pyridine. By DFT, the surface with 2 Cl and 2 py on its Co atom and 2 H on its O atoms is metastable by about 0.3 eV. HSE06-D3(BJ) and rev-vdW-DF2 are less sure here. Its own record lists a doubt.", "HSE06-D3(BJ)": -0.65, "rev-vdW-DF2": -0.51, "RPBE": 0.43}, {"member": "bare NiO(100)", "note": "No reliable value was found."}, {"member": "bare wurtzite ZnO(10-10)", "note": "[Zn with 2 Cl and 1 py, 2 H] + pyridine → [Zn with 2 Cl and 2 py, 2 H]. With 2 Cl and 1 py, the Zn atom has moved 6.7 Å from its site, and is already partly removed. With 2 Cl and 2 py, the Zn atom has moved 6.9 Å from its site, and is already partly removed. py is pyridine. By a learned potential, the surface with 2 Cl and 2 py on its Zn atom and 2 H on its O atoms is metastable by about 0.5 eV.", "r²SCAN+rVV10": -1.01, "HSE06-D3(BJ)": -1.01, "rev-vdW-DF2": -0.91, "RPBE": -0.18, "ωB97M-V": -1.03}]}, {"quantity": "the energy for the atom to leave with its ligands, in eV", "methods_and_checks": ["A model of a step in thermal atomic layer etching. Materials and reagents are varied systematically, so this pair needn't be a known or workable etch. Each value is the energy of its equation's right side less the left, so a large positive one is a very unfavourable step. What isn't in square brackets is a gas. Each gas is the one written molecule, though some would condense or form dimers, as those of Al and Ga do strongly. Plane-wave PAW DFT, with no zero-point terms. Learned potentials proposed the structures, r²SCAN+rVV10 converged them, and any other method is a single point on those. RPBE has no dispersion term, so can put a state that dispersion binds, as it does a large adsorbed molecule, far too high. This sort of step hasn't been checked against measurements on surfaces. With two or more ligands on the atom, one search alone can miss a far lower form. "], "members": [{"member": "bare CaO(100)", "note": "[Ca with 2 Cl and 2 py, 2 H] → [vacancy, 2 H] + CaCl₂(py)₂. With 2 Cl and 2 py, the Ca atom has moved 3.2 Å from its site, and is already partly removed. By a learned potential, the surface with 2 Cl and 2 py on its Ca atom and 2 H on its O atoms is metastable by about 1.0 eV. Its own record lists a doubt.", "r²SCAN+rVV10": 3.17, "HSE06-D3(BJ)": 3.72, "rev-vdW-DF2": 2.77, "RPBE": 0.82, "ωB97M-V": 3.24}, {"member": "bare CoO(100)", "note": "[Co with 2 Cl and 2 py, 2 H] → [vacancy, 2 H] + CoCl₂(py)₂. With 2 Cl and 2 py, the Co atom has moved 3.2 Å from its site, and is already partly removed. By DFT, the surface with 2 Cl and 2 py on its Co atom and 2 H on its O atoms is metastable by about 0.3 eV. HSE06-D3(BJ) and rev-vdW-DF2 are less sure here. Its own record lists a doubt.", "r²SCAN+rVV10": 2.55, "HSE06-D3(BJ)": 2.61, "rev-vdW-DF2": 2.14, "RPBE": -0.47}, {"member": "bare NiO(100)", "note": "No reliable value was found."}, {"member": "bare wurtzite ZnO(10-10)", "note": "[Zn with 2 Cl and 2 py, 2 H] → [vacancy, 2 H] + ZnCl₂(py)₂. With 2 Cl and 2 py, the Zn atom has moved 6.9 Å from its site, and is already partly removed. By a learned potential, the surface with 2 Cl and 2 py on its Zn atom and 2 H on its O atoms is metastable by about 0.5 eV.", "r²SCAN+rVV10": 3.26, "HSE06-D3(BJ)": 3.34, "rev-vdW-DF2": 2.76, "RPBE": 0.74, "ωB97M-V": 3.28}], "agreement": {"margin": 0.03, "all methods but RPBE": {"on_each_member's_sign": {"agree": 3, "disagree": 0}, "on_each_pair's_order": {"agree": 2, "disagree": 1}}, "all methods": {"on_each_member's_sign": {"agree": 2, "disagree": 1}, "on_each_pair's_order": {"agree": 2, "disagree": 1}}, "HSE06-D3(BJ) against r²SCAN+rVV10": {"on_each_member's_sign": {"agree": 3, "disagree": 0}, "on_each_pair's_order": {"agree": 2, "disagree": 1}, "mean_difference": 0.23, "mean_absolute_difference_as_percent_of_the_mean_size": 7.7, "mean_absolute_difference_in_changes_between_members_as_percent_of_their_mean_size": 69.0}, "rev-vdW-DF2 against r²SCAN+rVV10": {"on_each_member's_sign": {"agree": 3, "disagree": 0}, "on_each_pair's_order": {"agree": 2, "disagree": 0, "too_close_to_tell": 1}, "mean_difference": -0.437, "mean_absolute_difference_as_percent_of_the_mean_size": 14.6, "mean_absolute_difference_in_changes_between_members_as_percent_of_their_mean_size": 14.1}, "ωB97M-V against r²SCAN+rVV10": {"on_each_member's_sign": {"agree": 2, "disagree": 0}, "on_each_pair's_order": {"agree": 1, "disagree": 0}, "mean_difference": 0.045, "mean_absolute_difference_as_percent_of_the_mean_size": 1.4, "mean_absolute_difference_in_changes_between_members_as_percent_of_their_mean_size": 55.6}, "RPBE against r²SCAN+rVV10": {"on_each_member's_sign": {"agree": 2, "disagree": 1}, "on_each_pair's_order": {"agree": 2, "disagree": 1}, "mean_difference": -2.63, "mean_absolute_difference_as_percent_of_the_mean_size": 87.9, "mean_absolute_difference_in_changes_between_members_as_percent_of_their_mean_size": 94.4}}}, {"quantity": "the energy of the whole removal from this site, in eV", "methods_and_checks": ["A model of a step in thermal atomic layer etching. Materials and reagents are varied systematically, so this pair needn't be a known or workable etch. Each value is the energy of its equation's right side less the left, so a large positive one is a very unfavourable step. What isn't in square brackets is a gas. Each gas is the one written molecule, though some would condense or form dimers, as those of Al and Ga do strongly. Plane-wave PAW DFT, with no zero-point terms. Learned potentials proposed the structures, r²SCAN+rVV10 converged them, and any other method is a single point on those. RPBE has no dispersion term, so can put a state that dispersion binds, as it does a large adsorbed molecule, far too high. This sort of step hasn't been checked against measurements on surfaces. With two or more ligands on the atom, one search alone can miss a far lower form. "], "members": [{"member": "bare CaO(100)", "note": "[surface] + 2 HCl + 2 pyridine → [vacancy, 2 H] + CaCl₂(py)₂. Its own record lists a doubt.", "r²SCAN+rVV10": -2.25, "HSE06-D3(BJ)": -2.1, "rev-vdW-DF2": -2.05, "RPBE": -2.08, "ωB97M-V": -2.2}, {"member": "bare CoO(100)", "note": "[surface] + 2 HCl + 2 pyridine → [vacancy, 2 H] + CoCl₂(py)₂. HSE06-D3(BJ) and rev-vdW-DF2 are less sure here. Its own record lists a doubt.", "r²SCAN+rVV10": -2.64, "HSE06-D3(BJ)": -2.34, "rev-vdW-DF2": -3.0, "RPBE": -2.4}, {"member": "bare NiO(100)", "note": "[surface] + 2 HCl + 2 pyridine → [vacancy, 2 H] + NiCl₂(py)₂. In r²SCAN+rVV10 another spin of NiCl₂(py)₂ lies within 0.3 eV, which the other methods didn't calculate and may prefer. HSE06-D3(BJ) is less sure here. Its own record lists a doubt.", "r²SCAN+rVV10": -2.04, "HSE06-D3(BJ)": -1.92, "rev-vdW-DF2": -2.02, "RPBE": -1.55, "ωB97M-V": -1.82}, {"member": "bare wurtzite ZnO(10-10)", "note": "[surface] + 2 HCl + 2 pyridine → [vacancy, 2 H] + ZnCl₂(py)₂.", "r²SCAN+rVV10": -3.31, "HSE06-D3(BJ)": -3.26, "rev-vdW-DF2": -3.12, "RPBE": -2.8, "ωB97M-V": -3.34}], "agreement": {"margin": 0.03, "all methods but RPBE": {"on_each_member's_sign": {"agree": 4, "disagree": 0}, "on_each_pair's_order": {"agree": 5, "disagree": 0, "too_close_to_tell": 1}}, "all methods": {"on_each_member's_sign": {"agree": 4, "disagree": 0}, "on_each_pair's_order": {"agree": 5, "disagree": 0, "too_close_to_tell": 1}}, "HSE06-D3(BJ) against r²SCAN+rVV10": {"on_each_member's_sign": {"agree": 4, "disagree": 0}, "on_each_pair's_order": {"agree": 6, "disagree": 0}, "mean_difference": 0.155, "mean_absolute_difference_as_percent_of_the_mean_size": 6.1, "mean_absolute_difference_in_changes_between_members_as_percent_of_their_mean_size": 18.6}, "rev-vdW-DF2 against r²SCAN+rVV10": {"on_each_member's_sign": {"agree": 4, "disagree": 0}, "on_each_pair's_order": {"agree": 5, "disagree": 0, "too_close_to_tell": 1}, "mean_difference": 0.0125, "mean_absolute_difference_as_percent_of_the_mean_size": 7.5, "mean_absolute_difference_in_changes_between_members_as_percent_of_their_mean_size": 44.0}, "ωB97M-V against r²SCAN+rVV10": {"on_each_member's_sign": {"agree": 3, "disagree": 0}, "on_each_pair's_order": {"agree": 3, "disagree": 0}, "mean_difference": 0.08, "mean_absolute_difference_as_percent_of_the_mean_size": 3.9, "mean_absolute_difference_in_changes_between_members_as_percent_of_their_mean_size": 19.7}, "RPBE against r²SCAN+rVV10": {"on_each_member's_sign": {"agree": 4, "disagree": 0}, "on_each_pair's_order": {"agree": 6, "disagree": 0}, "mean_difference": 0.353, "mean_absolute_difference_as_percent_of_the_mean_size": 13.8, "mean_absolute_difference_in_changes_between_members_as_percent_of_their_mean_size": 30.2}}}, {"quantity": "the energy of the whole removal from the bulk crystal, in eV", "methods_and_checks": ["A model of a step in thermal atomic layer etching. Materials and reagents are varied systematically, so this pair needn't be a known or workable etch. Each value is the energy of its equation's right side less the left, so a large positive one is a very unfavourable step. What isn't in square brackets is a gas. Each gas is the one written molecule, though some would condense or form dimers, as those of Al and Ga do strongly. Plane-wave PAW DFT, with no zero-point terms. Learned potentials proposed the structures, r²SCAN+rVV10 converged them, and any other method is a single point on those. RPBE has no dispersion term, so can put a state that dispersion binds, as it does a large adsorbed molecule, far too high. This sort of step hasn't been checked against measurements on surfaces. With two or more ligands on the atom, one search alone can miss a far lower form. "], "members": [{"member": "bare CaO(100)", "note": "[Ca's share of the crystal] + 2 HCl + 2 pyridine → CaCl₂(py)₂ + H₂O. It doesn't depend on the face. Its own record lists a doubt.", "r²SCAN+rVV10": -1.45, "HSE06-D3(BJ)": -1.37, "rev-vdW-DF2": -1.38, "RPBE": -1.7, "ωB97M-V": -1.49}, {"member": "bare CoO(100)", "note": "[Co's share of the crystal] + 2 HCl + 2 pyridine → CoCl₂(py)₂ + H₂O. It doesn't depend on the face. Its own record lists a doubt.", "r²SCAN+rVV10": -1.97, "HSE06-D3(BJ)": -2.04, "rev-vdW-DF2": -2.01, "RPBE": -2.21}, {"member": "bare NiO(100)", "note": "[Ni's share of the crystal] + 2 HCl + 2 pyridine → NiCl₂(py)₂ + H₂O. In r²SCAN+rVV10 another spin of NiCl₂(py)₂ lies within 0.3 eV, which the other methods didn't calculate and may prefer. It doesn't depend on the face. Its own record lists a doubt.", "r²SCAN+rVV10": -1.62, "HSE06-D3(BJ)": -1.71, "rev-vdW-DF2": -1.69, "RPBE": -1.85, "ωB97M-V": -1.57}, {"member": "bare wurtzite ZnO(10-10)", "note": "[Zn's share of the crystal] + 2 HCl + 2 pyridine → ZnCl₂(py)₂ + H₂O. It doesn't depend on the face.", "r²SCAN+rVV10": -2.07, "HSE06-D3(BJ)": -2.1, "rev-vdW-DF2": -2.02, "RPBE": -2.04, "ωB97M-V": -2.08}], "agreement": {"margin": 0.03, "all methods but RPBE": {"on_each_member's_sign": {"agree": 4, "disagree": 0}, "on_each_pair's_order": {"agree": 5, "disagree": 0, "too_close_to_tell": 1}}, "all methods": {"on_each_member's_sign": {"agree": 4, "disagree": 0}, "on_each_pair's_order": {"agree": 5, "disagree": 1}}, "HSE06-D3(BJ) against r²SCAN+rVV10": {"on_each_member's_sign": {"agree": 4, "disagree": 0}, "on_each_pair's_order": {"agree": 6, "disagree": 0}, "mean_difference": -0.0275, "mean_absolute_difference_as_percent_of_the_mean_size": 3.8, "mean_absolute_difference_in_changes_between_members_as_percent_of_their_mean_size": 24.9}, "rev-vdW-DF2 against r²SCAN+rVV10": {"on_each_member's_sign": {"agree": 4, "disagree": 0}, "on_each_pair's_order": {"agree": 5, "disagree": 0, "too_close_to_tell": 1}, "mean_difference": 0.0025, "mean_absolute_difference_as_percent_of_the_mean_size": 3.2, "mean_absolute_difference_in_changes_between_members_as_percent_of_their_mean_size": 23.1}, "ωB97M-V against r²SCAN+rVV10": {"on_each_member's_sign": {"agree": 3, "disagree": 0}, "on_each_pair's_order": {"agree": 3, "disagree": 0}, "mean_difference": 0.0, "mean_absolute_difference_as_percent_of_the_mean_size": 1.9, "mean_absolute_difference_in_changes_between_members_as_percent_of_their_mean_size": 14.5}, "RPBE against r²SCAN+rVV10": {"on_each_member's_sign": {"agree": 4, "disagree": 0}, "on_each_pair's_order": {"agree": 5, "disagree": 1}, "mean_difference": -0.173, "mean_absolute_difference_as_percent_of_the_mean_size": 10.5, "mean_absolute_difference_in_changes_between_members_as_percent_of_their_mean_size": 38.5}}}]}